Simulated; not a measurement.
{"formula": "YMg4Pd2", "space_group": "P4_2/mnm", "property": "Bader charges", "method": {"name": "r²SCAN, with Bader's analysis of the density", "program": "our DFT code", "known_error": "In our tests on over 100 crystals, our DFT code's and VASP's mean charges of an element differed by 0.01 e in the median, and by about 0.3 e at most, in perchlorates, where our DFT code's match a calculation with all the electrons."}, "notes": ["A Bader charge is not an oxidation state: in a salt it's usually smaller, and in an alloy it also counts how the atoms share the space.", "Our own script averages the atoms' charges, and gives any maximum of the density on a bond between two like atoms of a non-metal or metalloid to those atoms.", "Electrons between the atoms, as in an electride, count as an atom's unless the density has a maximum there."], "values": {"mean_charges_e": {"Y": 1.67, "Mg": 1.38, "Pd": -3.6}, "mean_basin_volumes_Å3": {"Y": 18.8, "Mg": 7.7, "Pd": 46.6}}, "structure": {"cell": {"a": 7.992, "c": 4.473}, "sites": [["Y", "2a", 0, 0, 0], ["Mg", "8i", 0.1654, 0.5852, 0], ["Pd", "4f", 0.2641, 0.2641, 0]], "relaxed_in": "r²SCAN", "starting_structure": "a guess, made by putting other elements into a known structure and scaling its cell"}, "ground_state": {"method": "r²SCAN", "program": "our DFT code", "energy_above_hull_meV_per_atom": 46, "magnetic_order": "none"}, "run_times": {"this_property": ["Our DFT code, r²SCAN single point with Bader charges (14 atoms, 300 k-points): 48 s on 4 vCPUs (Intel Xeon)."]}}